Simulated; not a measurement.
{"formula": "Ni2AsSe2", "space_group": "P6_3/mmc", "property": "magnetic ground state among collinear orders", "method": {"name": "r²SCAN+rVV10", "program": "dft", "known_error": "On metals of V to Ni other than oxides and halides in our tests, it told rightly whether a magnet has a net moment or is an antiferromagnet in 82 of 96, made strong magnets' net moments 14% too large on average, and gave moments to 13 of 22 that have no magnetic order. Its competing phases and elements may have used any of our builds. Put on one zero, their energies agreed within 0.13 meV per atom in nine of ten, but about one magnetic run in fifty ended in another state."}, "structure": {"cell": {"a": 3.594, "c": 14.903}, "sites": [["Ni", "4e", 0, 0, 0.1655], ["As", "2c", "1/3", "2/3", 0.25], ["Se", "4f", "1/3", "2/3", 0.5896]], "relaxed_in": "r²SCAN+rVV10", "starting_structure": "a guess, made by putting other elements into a structure that a learned potential had relaxed, and scaling its cell"}, "values": {"magnetic_order": "none", "kind_of_order_is_decided_in_this_method": true, "net_moment_μB_per_formula_unit": 0.0}, "ground_state": {"method": "r²SCAN+rVV10", "program": "dft", "energy_above_hull_meV_per_atom": 11}, "notes_on_the_results": {"notes": ["No lower state came from starting with parallel or opposed spins."]}}